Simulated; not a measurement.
{"subject": "A substitution in water: the Al–O bond of [OH2]->[Al+3:1](<-[OH2])(<-[OH2])(<-[OH2])(<-[OH2])<-[OH2:2], attacked in water by water, with 3 further water molecules", "context": "The etchant is met in rinses and every aqueous bath. Clusters and etchants are crossed systematically, so this needn't be a workable etch, and one step's rate isn't a film's etch rate.", "cluster_smiles": "[OH2]->[Al+3:1](<-[OH2])(<-[OH2])(<-[OH2])(<-[OH2])<-[OH2:2]", "etchant_smiles": "[OH2:3]", "numbered_atoms": "1 is the centre, 2 leaves it, and 3 or an atom like it attacks. Protons on N, O, S and halogens are free to move, so the names are of the starting forms.", "total_charge": 3, "method": {"search": "A learned potential (OrbMol-v2), with a correction for the solvent that we fitted to DFT, searched at random for the complexes, intermediates and saddles, with protons passing directly or by way of the other molecules. It kept only paths on which the named etchant breaks the named bond, though a water may bind the centre too, and which leave the cluster's other bonds whole. So an attack by another of the molecules, on another bond or on a capping group may be faster. Most of that search ran on a quicker network that we taught to copy the potential, which then refined the lowest. A second search tried more of the waters on each metal, and other ways of sharing them and their protons, at the minima and saddles of the likelier paths, and a third did so again at those that then seemed to decide the barrier. DFT converged those that seemed clearly lower, and ωB97M-V chose among them. B3LYP-D4 binds each of a metal's ligands about 10 kJ/mol more weakly than ωB97M-V. That, and its liking for H₃O⁺, were then allowed for in choosing those forms, the paths and the side wells. All structures are closed shells, so no path by way of radicals, or of the solid's own electrons and holes, was searched.", "structures_and_vibrations": "B3LYP-D4 in PySCF, in a C-PCM continuum of water with SMD's radii (but at least 2 Å for metals), then converged the lowest candidates, followed each saddle downhill to both its ends by relaxations in short steps, and gave the vibrations, by differences of its forces. Its basis is def2-SVP on H to F, and def2-TZVP on heavier atoms without the main groups' f functions, with diffuse functions on N, chalcogens and halogens. Every structure, vibration and energy here is from DFT or beyond. ", "energies": "Final energies are single points by PySCF, in the def2-TZVPD basis with density fitting, in SMD's continuum of water at 25 °C, with SMD18's radii for Br and I and at least 2 Å for each metal. Elements past Kr have def2's scalar-relativistic core potentials, and there is no other relativity, no spin–orbit coupling and no counterpoise correction. The second continuum is C-PCM, with 1.2 times the van der Waals radii (1.32 Å for H, and at least 2.4 Å for metals) and no surface tensions. The values in a vacuum are on the same structures. There most ions with two or more negative charges don't bind their last electrons, which only the basis holds in. CCSD(T) is a composite estimate of its basis limit in a vacuum, with ωB97M-V's solvation energy added: Hartree–Fock in quadruple zeta, MP2's correlation extrapolated from triple and quadruple zeta (both by PySCF), and Psi4's DLPNO-CCSD(T) less its local MP2 in triple zeta, with its normal cut-offs, but for a tight one on pairs and looser ones on triples. The bases are jun-cc-pV(n+d)Z for H, B to F and Al to Cl, cc-pwCVnZ for the d block, and aug-cc-pwCVnZ less its highest diffuse shell for the heavier p block, with core potentials from Cu on. The d block's outer cores and the heavier p block's d shells are correlated, and other cores are frozen. On 14 small reactions of ours, the local approximation was 0.014 eV (0.6% of their mean size) from canonical CCSD(T) on average, and at most 0.04 eV (3%), and bound every complex a little too weakly.", "charges_and_bond_orders": "Charges, Wiberg's bond orders (both in intrinsic atomic orbitals) and frontier levels are ωB97M-V's in SMD. Atoms are numbered by their lines in that point's own structure, and angles are in degrees.", "free_energies": "A free energy adds to each method's energy the zero-point and thermal terms of a rigid rotor and harmonic oscillator, with Grimme's free-rotor entropy for soft modes, at 1 mol/L. Each state is the lowest arrangement that was found for it, with no symmetry number or entropy of conformers, so values are for one bond. Changes of conformer and of hydrogen bonds, the moves of protons away from an intermediate's centre or within the reactants' and products' complexes, and a metal's uptake of water are all taken to be fast.", "barriers_and_rates": "The barrier is the largest rise in free energy along the path, from the separate reactants, their complex, or any intermediate that is reached before that rise's top. B3LYP-D4, with estimated thermal terms, judges which minima off the path are so reached. But where such a minimum seemed deep enough to raise the barrier, and its way in lay within about 30 kJ/mol of that top, ωB97M-V at 25 °C settles it for all methods. Every method's barrier is along the path that is lowest by ωB97M-V, which needn't be its own lowest. Rates are Eyring's, with no tunnelling or recrossing. The continuum is that of pure water at 25 °C at every temperature, which is a rough stand-in for a hot or concentrated bath, and its own entropy is counted in the energy. Bringing molecules together costs a gas's entropy here, so a barrier from the separate reactants probably grows too fast with temperature, by roughly 15 kJ/mol in 100 K, and these rates give no reliable activation energy."}, "known_errors": "These calculations missed their check against measurements, in every method. On 31 measured rates of molecules in water, ωB97M-V's barriers are 13 kJ/mol (17%) off on average, which is over a hundredfold in rate. It orders 49 of 53 clearly different pairs of molecules' rates rightly, but its differences are about as far off as the measured ones are large. Against 19 etch rates of Si, Ge and their compounds, each taken as one site's barrier, it's 27 kJ/mol (30%) off, and orders only 16 of 21 clear pairs rightly, so it doesn't predict selectivities. Its 22 activation energies are 30 kJ/mol (51%) too low on average. No molecule tested an oxidation, fluoride's attack on Si, or any bond of Si or Ge but Si–O, and nothing tested HfO₂, ZrO₂, a low-k film or any III–V compound but AlN. For metals, ωB97M-V's barriers are 15 kJ/mol (29%) too low on average for eight exchanges on dissolved Al and Ga. Against nine etch rates of metals' oxides they are 44 (54%) too low, and order only 8 of 14 clear pairs rightly. In our own tests, three new searches in place of the one, with an earlier and less thorough way of following them up, moved 102 barriers by 4 kJ/mol (6%) on average, 13 of them by over 10, and by at most 26. Converging and vibrating the structures again in a triple-zeta basis on every atom moved 21 smaller cases' barriers by 1.2 kJ/mol (1.4%) on average, and by at most 4. The forces leave out the grid's response. Adding it, on a finer grid, moved 34 structures' free energies by 0.3 kJ/mol on average (0.4% of a typical barrier), and by at most 3.", "separate_reactants": {"about": "The zero of every level is the cluster alone at 1 mol/L, and the etchant together with its waters at 13.8 mol/L, which is pure water's 55.3 shared among such clusters, each in the continuum. Its metal has taken up no more water there, so the other levels include any that it then binds.", "cluster": {"centre": "Al2", "centre's_charge": 1.6, "centre's_neighbours": [{"atoms": "Al2–O7", "group": "OH₂, which leaves", "length_ang": 1.903, "bond_order": 0.38, "charge": -0.69, "hydrogen_bonds_accepted": 0}, {"atoms": "Al2–O1", "group": "OH₂", "length_ang": 1.901, "bond_order": 0.38, "charge": -0.69, "hydrogen_bonds_accepted": 0, "angle_from_the_leaving_atom": 91}, {"atoms": "Al2–O3", "group": "OH₂", "length_ang": 1.9, "bond_order": 0.37, "charge": -0.69, "hydrogen_bonds_accepted": 0, "angle_from_the_leaving_atom": 180}, {"atoms": "Al2–O4", "group": "OH₂", "length_ang": 1.903, "bond_order": 0.38, "charge": -0.69, "hydrogen_bonds_accepted": 0, "angle_from_the_leaving_atom": 89}, {"atoms": "Al2–O5", "group": "OH₂", "length_ang": 1.901, "bond_order": 0.37, "charge": -0.69, "hydrogen_bonds_accepted": 0, "angle_from_the_leaving_atom": 91}, {"atoms": "Al2–O6", "group": "OH₂", "length_ang": 1.903, "bond_order": 0.38, "charge": -0.69, "hydrogen_bonds_accepted": 0, "angle_from_the_leaving_atom": 91}], "highest_filled_eV": -13.377, "lowest_empty_eV": 0.155}, "etchant_with_its_waters": {"molecules": "4 H₂O", "highest_filled_eV": -11.552}}, "mechanism": "exchange of water, in which the metal's uptake of water isn't counted as a step of its own", "lowest_path_found": [{"point": "the reactants' complex", "molecules": "AlH₁₂O₆³⁺ + 4 H₂O", "free_energy_at_25_C_kJ_per_mol": {"ωB97M-V": -33.0, "PBE0-D3(BJ)": -42.8, "r²SCAN-D4": -43.3, "LC-ωPBE-D3(BJ)": -33.4, "CCSD(T)": -24.8, "ωB97M-V in C-PCM": -46.5}, "energy_without_thermal_terms_by_ωB97M-V_kJ_per_mol": -92.5, "centre": "Al2", "centre's_charge": 1.55, "centre's_neighbours": [{"atoms": "Al2–O7", "group": "OH₂, which leaves", "length_ang": 1.932, "bond_order": 0.36, "charge": -0.69, "hydrogen_bonds_accepted": 0}, {"atoms": "Al2–O1", "group": "OH₂", "length_ang": 1.897, "bond_order": 0.39, "charge": -0.71, "hydrogen_bonds_accepted": 0, "angle_from_the_leaving_atom": 90}, {"atoms": "Al2–O4", "group": "OH₂", "length_ang": 1.897, "bond_order": 0.39, "charge": -0.71, "hydrogen_bonds_accepted": 0, "angle_from_the_leaving_atom": 89}, {"atoms": "Al2–O5", "group": "OH₂", "length_ang": 1.924, "bond_order": 0.36, "charge": -0.69, "hydrogen_bonds_accepted": 0, "angle_from_the_leaving_atom": 87}, {"atoms": "Al2–O6", "group": "OH₂", "length_ang": 1.892, "bond_order": 0.39, "charge": -0.71, "hydrogen_bonds_accepted": 0, "angle_from_the_leaving_atom": 178}, {"atoms": "Al2–O9", "group": "OH₂", "length_ang": 1.897, "bond_order": 0.39, "charge": -0.72, "hydrogen_bonds_accepted": 0, "angle_from_the_leaving_atom": 90}]}, {"point": "saddle 1", "what": "Between the two ends of its descents, Al2–O7 breaks.", "unstable_mode_per_cm": "95i", "that_mode_mostly_changes": ["Al2–O7"], "free_energy_at_25_C_kJ_per_mol": {"ωB97M-V": 25.8, "PBE0-D3(BJ)": 11.0, "r²SCAN-D4": 13.6, "LC-ωPBE-D3(BJ)": 24.0, "CCSD(T)": 32.6, "ωB97M-V in C-PCM": 8.4}, "energy_without_thermal_terms_by_ωB97M-V_kJ_per_mol": -24.7, "centre": "Al2", "centre's_charge": 1.6, "centre's_neighbours": [{"atoms": "Al2–O7", "group": "OH₂, which leaves", "length_ang": 2.899, "bond_order": 0.09, "charge": -0.74, "hydrogen_bonds_accepted": 1}, {"atoms": "Al2–O1", "group": "OH₂", "length_ang": 1.82, "bond_order": 0.45, "charge": -0.74, "hydrogen_bonds_accepted": 0, "angle_from_the_leaving_atom": 159}, {"atoms": "Al2–O3", "group": "OH₂", "length_ang": 1.857, "bond_order": 0.42, "charge": -0.73, "hydrogen_bonds_accepted": 0, "angle_from_the_leaving_atom": 63}, {"atoms": "Al2–O4", "group": "OH₂", "length_ang": 1.864, "bond_order": 0.41, "charge": -0.71, "hydrogen_bonds_accepted": 0, "angle_from_the_leaving_atom": 74}, {"atoms": "Al2–O5", "group": "OH₂", "length_ang": 1.848, "bond_order": 0.43, "charge": -0.71, "hydrogen_bonds_accepted": 0, "angle_from_the_leaving_atom": 76}, {"atoms": "Al2–O6", "group": "OH₂", "length_ang": 1.882, "bond_order": 0.41, "charge": -0.71, "hydrogen_bonds_accepted": 0, "angle_from_the_leaving_atom": 103}]}, {"point": "the products' complex", "molecules": "AlH₁₂O₆³⁺ + 4 H₂O", "free_energy_at_25_C_kJ_per_mol": {"ωB97M-V": -29.9, "PBE0-D3(BJ)": -38.5, "r²SCAN-D4": -38.5, "LC-ωPBE-D3(BJ)": -28.2, "CCSD(T)": -22.1, "ωB97M-V in C-PCM": -49.2}, "energy_without_thermal_terms_by_ωB97M-V_kJ_per_mol": -91.3, "centre": "Al2", "centre's_charge": 1.54, "centre's_neighbours": [{"atoms": "Al2–O7", "group": "OH₂, which leaves", "length_ang": 3.551, "bond_order": 0, "charge": -0.73, "hydrogen_bonds_accepted": 2}, {"atoms": "Al2–O1", "group": "OH₂", "length_ang": 1.901, "bond_order": 0.39, "charge": -0.71, "hydrogen_bonds_accepted": 0}, {"atoms": "Al2–O3", "group": "OH₂", "length_ang": 1.927, "bond_order": 0.37, "charge": -0.71, "hydrogen_bonds_accepted": 0}, {"atoms": "Al2–O4", "group": "OH₂", "length_ang": 1.918, "bond_order": 0.38, "charge": -0.71, "hydrogen_bonds_accepted": 0}, {"atoms": "Al2–O5", "group": "OH₂", "length_ang": 1.909, "bond_order": 0.38, "charge": -0.71, "hydrogen_bonds_accepted": 0}, {"atoms": "Al2–O6", "group": "OH₂", "length_ang": 1.916, "bond_order": 0.38, "charge": -0.71, "hydrogen_bonds_accepted": 0}, {"atoms": "Al2–O9", "group": "OH₂", "length_ang": 1.897, "bond_order": 0.39, "charge": -0.71, "hydrogen_bonds_accepted": 0}]}], "barrier": {"at_25_C_kJ_per_mol": {"ωB97M-V": 58.8, "PBE0-D3(BJ)": 53.8, "r²SCAN-D4": 57.0, "LC-ωPBE-D3(BJ)": 57.4, "CCSD(T)": 57.4, "ωB97M-V in C-PCM": 54.9}, "range_over_the_methods_kJ_per_mol": 5.0, "that_range_as_percent_of_ωB97M-V's_barrier": 9, "by_ωB97M-V_it_runs": "from the reactants' complex to saddle 1", "its_parts_by_ωB97M-V_kJ_per_mol": {"energy_in_a_vacuum": 4.9, "the_continuum": 62.9, "zero_point_energy": -6.7, "thermal_enthalpy": 0.2, "minus_T_times_entropy": -2.5}, "the_same_rise_by_the_structures'_B3LYP-D4_kJ_per_mol": 47.1}, "rates": [{"celsius": 25, "barrier_by_ωB97M-V_kJ_per_mol": 58.8, "log10_of_the_rate_per_second_in_pure_water": {"ωB97M-V": 2.5, "PBE0-D3(BJ)": 3.4, "r²SCAN-D4": 2.8, "LC-ωPBE-D3(BJ)": 2.7, "CCSD(T)": 2.7, "ωB97M-V in C-PCM": 3.2}}, {"celsius": 80, "barrier_by_ωB97M-V_kJ_per_mol": 58.6, "log10_of_the_rate_per_second_in_pure_water": {"ωB97M-V": 4.2, "PBE0-D3(BJ)": 4.9, "r²SCAN-D4": 4.5, "LC-ωPBE-D3(BJ)": 4.4, "CCSD(T)": 4.4, "ωB97M-V in C-PCM": 4.8}}, {"celsius": 160, "barrier_by_ωB97M-V_kJ_per_mol": 58.5, "log10_of_the_rate_per_second_in_pure_water": {"ωB97M-V": 5.9, "PBE0-D3(BJ)": 6.5, "r²SCAN-D4": 6.1, "LC-ωPBE-D3(BJ)": 6.1, "CCSD(T)": 6.0, "ωB97M-V in C-PCM": 6.4}}], "starts_in_the_search": 9026, "doubts": ["With a charge of +3, the continuum's errors are likely to be much larger than usual."], "series": ["[OH2]->[Al+3:1](<-[OH2])(<-[OH2])(<-[OH2])(<-[OH2])<-[OH2:2] with each etchant"], "structures_ang": {"the separate cluster": ["O 0.947 -1.366 0.931", "Al 0.027 -0.022 -0.049", "O -0.373 -1.311 -1.387", "O -0.850 1.331 -1.058", "O 1.643 0.382 -0.965", "O -1.604 -0.457 0.830", "O 0.437 1.272 1.285", "H 0.816 -2.314 0.751", "H 1.152 -1.262 1.876", "H 0.074 -1.301 -2.251", "H -1.274 -1.654 -1.515", "H -1.493 1.119 -1.757", "H -1.105 2.182 -0.660", "H 2.510 0.096 -0.631", "H 1.762 1.219 -1.446", "H -2.368 0.145 0.816", "H -1.624 -0.951 1.668", "H -0.017 1.282 2.146", "H 1.340 1.609 1.416"], "the reactants' complex": ["O 2.009 -0.054 -0.650", "Al 0.793 -0.661 0.674", "O -2.815 -0.503 1.764", "O 0.111 1.095 0.901", "O 1.581 -2.410 0.536", "O -0.450 -1.063 -0.695", "O 2.092 -0.291 2.055", "O -0.647 2.354 -1.248", "O -0.390 -1.354 1.985", "O -2.569 0.447 -0.835", "O 1.073 0.976 -2.892", "H 2.791 0.455 -0.384", "H 1.680 0.318 -1.524", "H -1.360 -1.036 1.952", "H -3.047 0.185 2.407", "H -0.585 1.227 1.566", "H -0.144 1.649 0.094", "H 1.088 -3.200 0.817", "H 2.115 -2.652 -0.239", "H -0.621 -1.986 -0.937", "H -1.311 -0.543 -0.795", "H 2.902 -0.821 2.137", "H 2.311 0.625 2.295", "H -0.057 2.005 -1.958", "H -0.619 3.321 -1.307", "H -0.107 -1.352 2.914", "H -2.841 -0.063 0.883", "H -3.238 0.298 -1.522", "H -2.103 1.283 -1.068", "H 1.724 1.423 -3.457", "H 0.634 0.328 -3.468"], "saddle 1": ["O 1.444 0.533 -1.172", "Al 0.228 -0.538 -0.342", "O 0.324 0.296 1.314", "O 1.191 -1.946 0.408", "O -1.432 0.204 -0.675", "O -0.090 -1.723 -1.770", "O -1.458 -1.599 1.763", "O 1.593 -3.737 -1.477", "O 1.751 2.950 -0.566", "O -2.545 2.251 0.490", "O -0.069 2.856 1.466", "H 1.643 0.404 -2.114", "H 1.605 1.537 -0.922", "H 0.199 1.296 1.426", "H -0.311 -0.170 1.908", "H 1.716 -1.853 1.219", "H 1.503 -2.730 -0.125", "H -1.855 0.989 -0.194", "H -2.011 -0.058 -1.408", "H -0.442 -1.436 -2.629", "H 0.482 -2.530 -1.901", "H -2.405 -1.411 1.851", "H -1.302 -2.384 2.311", "H 1.273 -4.651 -1.401", "H 2.433 -3.785 -1.963", "H 2.641 3.151 -0.236", "H 1.142 3.076 0.202", "H -3.007 2.827 -0.142", "H -3.212 2.009 1.154", "H -0.010 3.303 2.325", "H -1.017 2.868 1.196"], "the products' complex": ["O -1.751 -0.266 0.312", "Al 0.083 0.084 -0.045", "O 1.953 0.420 -0.369", "O -0.198 1.940 0.350", "O 0.499 -0.229 1.792", "O -0.300 0.452 -1.886", "O -1.750 2.653 -1.671", "O 2.254 -3.256 0.572", "O 0.333 -1.752 -0.451", "O -3.742 1.357 -0.339", "O 3.044 -0.890 1.661", "H -2.075 -1.172 0.182", "H -2.501 0.360 0.081", "H 2.225 1.344 -0.500", "H 2.587 0.015 0.285", "H -0.764 2.457 -0.286", "H -0.443 2.195 1.255", "H 1.436 -0.498 2.007", "H -0.106 -0.769 2.326", "H 0.433 0.451 -2.524", "H -0.855 1.263 -2.063", "H -2.630 2.362 -1.338", "H -1.882 3.444 -2.216", "H 1.935 -3.966 1.154", "H 2.801 -3.700 -0.098", "H 1.060 -2.325 -0.061", "H 0.153 -2.072 -1.350", "H -4.463 0.901 -0.803", "H -4.164 1.807 0.412", "H 3.826 -0.775 2.222", "H 2.999 -1.837 1.390"]}, "run_times": ["search by a learned potential (OrbMol-v2) plus a model of solvation (31 atoms): 849 s on 32 vCPUs (AMD EPYC).", "convergence of saddles, with the descents to their ends, by B3LYP-D4 in C-PCM water, in PySCF (31 atoms): 804 s on 8 vCPUs (Intel Xeon).", "relaxation of the lowest candidates by B3LYP-D4 in C-PCM water, in PySCF, 2 runs (31 atoms): 406 to 509 s each on 8 vCPUs (Intel Xeon).", "search by a learned potential (OrbMol-v2) plus a model of solvation, 5 runs (12 to 31 atoms): 85 to 1,006 s each on 16 vCPUs (AMD EPYC, Intel Xeon).", "vibrations by B3LYP-D4 in C-PCM water, in PySCF, 3 runs (31 atoms): 548 to 633 s each on 32 vCPUs (AMD EPYC, Intel Xeon).", "def2-TZVPD single points in PySCF, in four functionals in SMD water, and in ωB97M-V also in C-PCM and a vacuum, 5 runs (12 to 31 atoms): 81 to 1,678 s each on 4 vCPUs (AMD EPYC, Intel Xeon).", "relaxation of the lowest candidates by B3LYP-D4 in C-PCM water, in PySCF, 2 runs (12 to 19 atoms): 107 to 133 s each on 4 vCPUs (AMD EPYC, Intel Xeon).", "vibrations by B3LYP-D4 in C-PCM water, in PySCF (19 atoms): 194 s on 16 vCPUs (AMD EPYC).", "vibrations by B3LYP-D4 in C-PCM water, in PySCF (12 atoms): 235 s on 4 vCPUs (Intel Xeon)."]}